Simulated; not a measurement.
{"property": "how strain changes a point defect's energies", "host": "polar Hf0.5Zr0.5O2 with its cations ordered", "formula": "HfZrO4", "defect": "Sr on a site of Hf paired with W on a site of Hf", "symbol": "Sr_Hf–W_Hf", "method": "Plane-wave PAW DFT, in a supercell of 144 sites with one k-point away from Γ, Gaussian smearing of 0.01 eV and no symmetry, at 0 K and without vibrations, dispersion or spin–orbit coupling. Each charge starts from its own lowest site, structure and spin, which a search of many sites, rebonded shapes and random moves had found in r²SCAN and HSE06, without strain and with an older build. HSE06 relaxed the atoms to 0.005 eV/Å without strain, and to 0.01 at each strain of the series. DD-r²SCAN and r²SCAN each moved the atoms again, without strain. Each method has its own lattice and elastic constants, and its cutoff's middle is 510 eV in HSE06, 570 eV in DD-r²SCAN and 570 eV in r²SCAN. DD-r²SCAN is a dielectric-dependent global hybrid on r²SCAN, whose 20.5% of exact exchange is the inverse of r²SCAN's optical permittivity. Each relaxed cell was searched for lower electronic states, with an open shell's net spin held. A strained one starts from the unstrained structure and magnetic order, so another form may come lower under strain. Dipoles come from the stress less the perfect supercell's, averaged over the defect's own symmetry. Charged formation energies have Kumagai and Oba's correction, with r²SCAN's static permittivity and its slope in the strain. Their dipoles take the band edge's own slope, in place of the program's estimated offset.", "known_error": "Against measurements, and as a share of their mean size, HSE06 missed the volumes of 12 dopants in Si, Ge, GaAs and diamond by 20% on average, the pressure shifts of 16 levels in Si, Ge, GaAs and InP by 19%, and the traceless dipoles of 6 defects in Si and diamond by 26%, with every clear sign right. Most of those levels' shifts are largely the band's own. No other host was checked, and so no oxide or nitride.", "definitions": "Strain and stress are positive in tension. The conventional cell's a lies along x and its b in the plane of x and y, and tensors are listed as xx, yy, zz, yz, xz and xy. The elastic dipole is minus the formation energy's slope in the strain, with the atoms' chemical potentials fixed. The relaxation volume is that energy's slope in the pressure, where 1 Å³ is 6.24 meV/GPa. It's the crystal's change of volume at a fixed number of sites. An atom's listed neighbours are only its nearest, and may leave out bonds that are over about a tenth longer. A charged defect's values depend on where its electrons go, and have the Fermi level tied to the valence band's top unless they name the conduction band. Where a strain splits either edge, dipoles and slopes take its mean, while the series takes the highest valence state and the lowest conduction one. Under biaxial strain the crystal is a film on the named plane with a free face, and under uniaxial stress a bar along the named direction with free sides, both by linear elasticity. The values hold only for the printed form and its copies under the host's symmetry. Any form on an unlike site or along an unlike bond wasn't strained, though it can lie close in energy and have slopes of the other sign.", "notes": ["By the search it can also take the charge -6, -5, -3, +2 and +3, at which it wasn't strained.", "All the methods share a supercell and k-point that needn't have the host's symmetry. Where an unpaired electron has nearly equal orbitals to choose from, that can pick one or turn the dipole.", "At a volume change of +1.5% in HSE06, the charge 0 may have changed its form, as an atom moved 0.29 Å and its energy is 34 meV higher than the stresses account for.", "At a biaxial strain of +1% in HSE06, the charge 0 may have changed its form, as an atom moved 0.31 Å and its energy is 35 meV higher than the stresses account for.", "At a biaxial strain of +2% in HSE06, the charge 0 may have changed its form, as an atom moved 0.41 Å.", "At a biaxial strain of +2% in HSE06, the charge -1 may have changed its form, as an atom moved 0.33 Å and its energy is 17 meV higher than the stresses account for."], "host_crystal": {"space_group": "Pc", "a_b_c_Å": {"HSE06": [5.256, 5.046, 5.072], "DD-r²SCAN": [5.242, 5.034, 5.059], "r²SCAN": [5.265, 5.051, 5.078]}, "β_in_HSE06_degrees": 90.2, "volume_per_atom_Å3": {"HSE06": 11.21, "DD-r²SCAN": 11.13, "r²SCAN": 11.25}, "bulk_modulus_GPa": {"HSE06": 215, "DD-r²SCAN": 227, "r²SCAN": 214}, "elastic_constants_in_HSE06_GPa": {"C11": 370, "C12": 141, "C13": 105, "C22": 415, "C23": 132, "C25": 3, "C33": 406, "C35": 3, "C44": 95, "C46": -2, "C55": 88, "C66": 130}, "band_gap_eV": {"HSE06": 5.63, "DD-r²SCAN": 6.36, "r²SCAN": 4.47}, "gap_under_pressure_meV_per_GPa": {"HSE06": 10.9, "DD-r²SCAN": 13.5, "r²SCAN": 13.0}, "dipole_to_add_per_unit_charge_for_the_conduction_band_in_HSE06_eV": [-0.3, 3.6, 4.3, 0.0, 0.6, 0.0]}, "states": [{"charge": 0, "net_spin_μB": 0, "structure_in_HSE06": {"point_group_within_0.1_Å": "1", "in_words": "One Sr has 7 O at 2.25 to 2.49 Å, and lies on a site of Hf, which in the perfect crystal has 7 neighbours at a mean 2.15 Å. One W has 1 O at 1.77 Å and 6 O at 1.94 to 2.22 Å, and lies on a site of Hf, which in the perfect crystal has 7 neighbours at a mean 2.15 Å. The host's other largest moves are O by 0.35 Å and O by 0.35 Å.", "nearest_atoms_Å": ["Sr -1.37 -1.33 0.02", "W 1.37 1.33 -0.02", "O 0.64 -0.10 -0.77", "O 2.27 2.56 -1.22", "O 0.10 2.23 1.15", "O 1.82 0.34 1.60", "O 3.10 0.41 -0.62", "O 2.60 2.63 1.21", "O -0.22 2.27 -1.26", "O -2.30 0.49 -0.91", "O -2.82 -2.53 1.36", "O -0.69 -0.37 2.12", "O -0.08 -2.84 -1.37", "O 0.02 -2.84 1.35", "O -3.00 -2.54 -1.36"]}, "Bader_charges_and_volumes_in_HSE06": "Sr +1.60 e and 14.0 Å³; W +3.21 e and 8.6 Å³; the perfect host's Hf +2.78 e and 9.7 Å³; the perfect host's O -1.38 e and 11.9 Å³; the perfect host's Zr +2.74 e and 9.8 Å³", "elastic_dipole_eV": {"HSE06": [11.8, 13.3, 13.0, -2.9, 1.4, 1.6], "DD-r²SCAN": [11.7, 13.4, 12.8, -3.0, 1.3, 1.4], "r²SCAN": [11.9, 13.6, 13.2, -2.8, 1.3, 1.4]}, "relaxation_volume_Å3": {"HSE06": 9.4, "DD-r²SCAN": 8.9, "r²SCAN": 9.6}, "slopes_of_the_formation_energy": {"meV_per_%_of_biaxial_strain": {"(0 0 1)": {"HSE06": -175, "DD-r²SCAN": -174, "r²SCAN": -176}}, "meV_per_%_of_strain_under_uniaxial_stress": {"[1 0 0]": {"HSE06": -59, "DD-r²SCAN": -54, "r²SCAN": -56}}}}, {"charge": -1, "net_spin_μB": 1, "structure_in_HSE06": {"point_group_within_0.04_Å": "1", "in_words": "One Sr has 7 O at 2.25 to 2.47 Å, and lies on a site of Hf, which in the perfect crystal has 7 neighbours at a mean 2.15 Å. One W has 7 O at 1.85 to 2.28 Å, and lies on a site of Hf, which in the perfect crystal has 7 neighbours at a mean 2.15 Å. The host's other largest moves are O by 0.37 Å and O by 0.34 Å. The largest moments, in μB, are 0.74 on W.", "nearest_atoms_Å": ["Sr -1.37 -1.30 0.02", "W 1.37 1.30 -0.02", "O 0.57 -0.11 -0.91", "O 1.79 0.36 1.64", "O 2.31 2.58 -1.25", "O 3.08 0.37 -0.66", "O -0.01 2.23 1.21", "O 2.56 2.68 1.23", "O -2.33 0.50 -0.92", "O -0.25 2.30 -1.27", "O -2.83 -2.51 1.35", "O -0.72 -0.38 2.15", "O -0.11 -2.84 -1.37", "O 0.01 -2.83 1.35", "O -3.02 -2.52 -1.36"]}, "Bader_charges_and_volumes_in_HSE06": "Sr +1.60 e and 14.0 Å³; W +2.86 e and 9.8 Å³", "elastic_dipole_eV": {"HSE06": [9.2, 15.6, 16.1, -2.4, 0.9, 0.6], "DD-r²SCAN": [10.1, 16.4, 16.9, -2.5, 0.9, 0.5], "r²SCAN": [10.1, 16.3, 16.8, -2.4, 0.8, 0.3]}, "relaxation_volume_Å3": {"HSE06": 9.9, "DD-r²SCAN": 10.1, "r²SCAN": 10.6}, "relaxation_volume_with_the_Fermi_level_at_the_conduction_band_Å3": {"HSE06": 8.2, "DD-r²SCAN": 7.9, "r²SCAN": 8.5}, "slopes_of_the_formation_energy": {"meV_per_%_of_biaxial_strain": {"(0 0 1)": {"HSE06": -154, "DD-r²SCAN": -163, "r²SCAN": -162}}, "meV_per_%_of_strain_under_uniaxial_stress": {"[1 0 0]": {"HSE06": -20, "DD-r²SCAN": -22, "r²SCAN": -23}}}}, {"charge": -2, "net_spin_μB": 2, "structure_in_HSE06": {"point_group_within_0.04_Å": "1", "in_words": "One W has 7 O at 2.00 to 2.19 Å, and lies on a site of Hf, which in the perfect crystal has 7 neighbours at a mean 2.15 Å. One Sr has 7 O at 2.26 to 2.46 Å, and lies on a site of Hf, which in the perfect crystal has 7 neighbours at a mean 2.15 Å. The host's other largest moves are O by 0.35 Å and O by 0.32 Å. The largest moments, in μB, are 1.51 on W.", "nearest_atoms_Å": ["Sr 1.26 -1.36 0.02", "W -1.26 1.35 -0.02", "O 0.28 0.45 -0.91", "O -2.19 -0.36 -0.72", "O -0.72 0.24 1.64", "O -2.69 2.24 1.25", "O -0.26 2.76 -1.25", "O -0.09 2.64 1.23", "O -2.83 2.26 -1.25", "O -0.18 -2.55 1.38", "O 3.21 -0.30 -0.88", "O 1.92 -0.39 2.14", "O -0.37 -2.57 -1.35", "O 2.54 -2.93 -1.36", "O 2.66 -2.87 1.37"]}, "Bader_charges_and_volumes_in_HSE06": "W +2.50 e and 11.0 Å³; Sr +1.59 e and 13.9 Å³", "elastic_dipole_eV": {"HSE06": [10.7, 20.8, 19.7, -2.8, -0.2, -0.9], "DD-r²SCAN": [12.1, 22.2, 21.0, -2.9, -0.2, -1.1], "r²SCAN": [11.5, 21.1, 20.2, -2.8, -0.3, -1.0]}, "relaxation_volume_Å3": {"HSE06": 12.4, "DD-r²SCAN": 12.8, "r²SCAN": 13.0}, "relaxation_volume_with_the_Fermi_level_at_the_conduction_band_Å3": {"HSE06": 8.9, "DD-r²SCAN": 8.5, "r²SCAN": 8.8}, "slopes_of_the_formation_energy": {"meV_per_%_of_biaxial_strain": {"(0 0 1)": {"HSE06": -200, "DD-r²SCAN": -217, "r²SCAN": -204}}, "meV_per_%_of_strain_under_uniaxial_stress": {"[1 0 0]": {"HSE06": -15, "DD-r²SCAN": -17, "r²SCAN": -17}}}}], "levels": [{"transition": "(0/-1)", "above_the_valence_band_eV": {"HSE06": 3.44, "DD-r²SCAN": 3.72, "r²SCAN": 2.81}, "growth_of_its_distance_from_the_valence_band_meV_per_GPa": {"HSE06": 3, "DD-r²SCAN": 8, "r²SCAN": 6}, "growth_of_its_distance_from_the_conduction_band_meV_per_GPa": {"HSE06": 8, "DD-r²SCAN": 6, "r²SCAN": 7}}, {"transition": "(-1/-2)", "notes": ["These charges' lowest forms are different centres, on unlike sites, along unlike axes or with their parts exchanged. So this level and its shifts hold only if the defect can move from one to the other."], "above_the_valence_band_eV": {"HSE06": 3.93, "DD-r²SCAN": 4.2, "r²SCAN": 3.22}, "growth_of_its_distance_from_the_valence_band_meV_per_GPa": {"HSE06": 15, "DD-r²SCAN": 17, "r²SCAN": 15}, "growth_of_its_distance_from_the_conduction_band_meV_per_GPa": {"HSE06": -4, "DD-r²SCAN": -3, "r²SCAN": -1}}], "agreement_of_the_methods": "Each of the defect's volumes and slopes has 3 methods. Of the 15 that aren't close to zero, they agree on every sign, and their range is a median 8% of the largest size. They agree on the order of the charges' volumes.", "series_in_HSE06": {"hydrostatic_pressure": {"volume_change_%": [-1.5, 0.0, 1.5], "pressure_GPa": [3.38, 0.0, -3.06], "band_gap_eV": [5.668, 5.627, 5.598], "charge_0": {"change_in_formation_energy_meV": [181, 0, -210], "mean_distance_from_Sr_to_its_7_nearest_O_Å": [2.381, 2.397, 2.417], "mean_distance_from_W_to_its_4_nearest_O_Å": [1.911, 1.902, 1.87]}, "charge_-1": {"change_in_formation_energy_meV": [201, 0, -199], "mean_distance_from_Sr_to_its_7_nearest_O_Å": [2.382, 2.398, 2.415], "mean_distance_from_W_to_its_5_nearest_O_Å": [1.985, 1.986, 1.984]}, "charge_-2": {"change_in_formation_energy_meV": [257, 0, -240], "mean_distance_from_W_to_its_7_nearest_O_Å": [2.092, 2.102, 2.111], "mean_distance_from_Sr_to_its_7_nearest_O_Å": [2.377, 2.392, 2.408]}, "(0/-1)_above_the_valence_band_eV": [3.46, 3.44, 3.452], "(-1/-2)_between_different_centres_above_the_valence_band_eV": [3.987, 3.93, 3.889]}, "biaxial_strain_on_(0 0 1)": {"strain_%": [-2.0, -1.0, 0.0, 1.0, 2.0], "stress_GPa": [-10.21, -4.89, 0.0, 4.36, 8.01], "volume_change_per_unit_strain": 1.42, "band_gap_eV": [5.648, 5.638, 5.627, 5.625, 5.643], "rise_of_the_valence_top_beyond_its_mean_slope_meV": [0, -1, 0, -4, -19], "charge_0": {"change_in_formation_energy_meV": [292, 160, 0, -214, -569], "mean_distance_from_Sr_to_its_7_nearest_O_Å": [2.368, 2.382, 2.397, 2.416, 2.434], "mean_distance_from_W_to_its_4_nearest_O_Å": [1.921, 1.914, 1.902, 1.866, 1.859]}, "charge_-1": {"change_in_formation_energy_meV": [271, 145, 0, -157, -365], "mean_distance_from_Sr_to_its_7_nearest_O_Å": [2.371, 2.384, 2.398, 2.413, 2.432], "mean_distance_from_W_to_its_5_nearest_O_Å": [1.982, 1.985, 1.986, 1.982, 1.959]}, "charge_-2": {"change_in_formation_energy_meV": [369, 197, 0, -197, -370], "mean_distance_from_W_to_its_7_nearest_O_Å": [2.084, 2.093, 2.102, 2.11, 2.118], "mean_distance_from_Sr_to_its_7_nearest_O_Å": [2.369, 2.38, 2.392, 2.406, 2.421]}, "(0/-1)_above_the_valence_band_eV": [3.419, 3.426, 3.44, 3.497, 3.644], "(-1/-2)_between_different_centres_above_the_valence_band_eV": [4.028, 3.982, 3.93, 3.891, 3.925]}, "uniaxial_stress_along_[1 0 0]": {"strain_%": [-1.0, 0.0, 1.0], "stress_GPa": [-3.24, 0.0, 2.98], "volume_change_per_unit_strain": 0.55, "band_gap_eV": [5.607, 5.627, 5.648], "charge_0": {"change_in_formation_energy_meV": [52, 0, -68], "mean_distance_from_Sr_to_its_7_nearest_O_Å": [2.391, 2.397, 2.403], "mean_distance_from_W_to_its_4_nearest_O_Å": [1.911, 1.902, 1.89]}, "charge_-1": {"change_in_formation_energy_meV": [16, 0, -24], "mean_distance_from_Sr_to_its_7_nearest_O_Å": [2.393, 2.398, 2.403], "mean_distance_from_W_to_its_5_nearest_O_Å": [1.987, 1.986, 1.983]}, "charge_-2": {"change_in_formation_energy_meV": [12, 0, -18], "mean_distance_from_W_to_its_7_nearest_O_Å": [2.098, 2.102, 2.105], "mean_distance_from_Sr_to_its_7_nearest_O_Å": [2.387, 2.392, 2.398]}, "(0/-1)_above_the_valence_band_eV": [3.405, 3.44, 3.484], "(-1/-2)_between_different_centres_above_the_valence_band_eV": [3.926, 3.93, 3.937]}}, "run_times": ["HSE06 relaxation and search for lower states of the perfect supercell, in the DFT code (144 atoms): 38 s on one H100.", "HSE06 relaxation and search for lower states, in the DFT code, 3 runs (144 atoms): 43 to 52 s each on one H100.", "HSE06 relaxations and searches for lower states under strain of the perfect supercell, in the DFT code, 2 runs (144 atoms): 71 to 140 s each on one H200.", "HSE06 relaxations and searches for lower states under strain of the perfect supercell, in the DFT code (144 atoms): 72 s on one H100.", "HSE06 relaxations and searches for lower states under strain, in the DFT code, 3 runs (144 atoms): 239 to 357 s each on one H100.", "DD-r²SCAN relaxation and search for lower states of the perfect supercell, in the DFT code (144 atoms): 51 s on one H100.", "DD-r²SCAN relaxation and search for lower states, in the DFT code, 3 runs (144 atoms): 55 to 76 s each on one H100.", "r²SCAN relaxation and search for lower states of the perfect supercell, in the DFT code (144 atoms): 185 s on 8 vCPUs (AMD EPYC).", "r²SCAN relaxation and search for lower states, in the DFT code, 3 runs (144 atoms): 385 to 446 s each on 8 vCPUs (AMD EPYC 9755)."]}